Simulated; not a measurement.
{"series": "Mn in place of Rh at the dislocations of Rh", "what_changes": "the dislocation", "about": "These values are gathered from the members' own records, and the series may have further members that aren't given here. A pair of members is compared in the methods that have both. The methods disagree on it if two put it in opposite orders, each by more than any stated margin, and it's otherwise too close to tell if one is within that margin. Signs are counted likewise. A percentage is null where the mean size is within the margin. Agreement between methods doesn't show that they're right.", "quantities": [{"quantity": "the binding energy at the best place found, in eV (positive for attraction)", "methods_and_checks": ["Plane-wave PAW DFT, on periodic arrays of dislocations 1 to 4 nm apart. PBEsol relaxed the structures, or RPBE those of Fe, Co and Ni, and the other methods are single points. This kind of calculation narrowly missed its check against measurements. r²SCAN gave 9 of 13 bindings within a factor of 1.5 (median error 18%), while H in Al, N in Fe, O in Ta and Ag in Al were 36 to 70% too weak. Differences between like cases had 13 of 16 signs right, but a median error of 53%, where 50% was allowed. That covers only the hosts Al, Fe, Ni, Cu, Ag, Ta and W."], "members": [{"member": "1/2⟨110⟩ edge dislocation", "r²SCAN": 0.14, "RPBE": 0.15}, {"member": "1/2⟨110⟩ 60° dislocation", "r²SCAN": 0.11, "RPBE": 0.13}]}]}